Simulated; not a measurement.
{"subject": "Diffusion of S in place of Si, with one Si vacancy, along the coincidence interface of Si-terminated CoSi2(111) with Ta-terminated WC-type TaN(0001)", "series": ["Vacancies, alone or with a guest, diffusing along the coincidence interface of Si-terminated CoSi2(111) with Ta-terminated WC-type TaN(0001), in which the moving element changes", "Diffusion of S in place of Si, with one Si vacancy, along interfaces of CoSi2 (fluorite), in which the liner or cap changes"], "method": "Plane-wave PAW r²SCAN, at a cutoff of 510 eV, with no spin–orbit coupling, zero-point energy, tunnelling or entropy. The periodic cell has 189 sites and one defect, 9.9 Å from its images. Its size is fixed, as are the atoms at its second interface, 15.5 Å away through the CoSi2 and 11.0 Å on the other side. The perfect crystal's cell has 96 sites, and meshes that are about as dense. A learned potential proposed the defect's forms and the hops between them, some of several atoms at once, from 4.5 Å into the CoSi2, where heights are negative, to 1.0 Å beyond the interface. The guest wasn't tried on the sites of the TaN or inside that, where it may lie lower. An optimiser of ours then relaxed on r²SCAN's forces the forms that might be lowest, and the forms and saddles of the lowest routes, aiming at 0.03 eV/Å, on 4 k-points and with a Gaussian smearing of 0.25 eV. Those runs had no spin. It passed by those of the host's hops that the potential, corrected by the case's DFT results, put about 0.3 eV or more under their route's top. For some lesser hop it found only a path that stays under the route's top, and no saddle. Hops in which atoms pass from site to site in a ring round the cell, or that take an antisite about half its width from the rest of the defect, were left out. Each relaxed hop was traced from end to end, in steps that move no atom by more than about 1 Å, so a short one may have no points but its ends and its top. No frequencies were calculated. Each energy is a single point on 24 k-points, with a search for lower electronic states, extrapolated from a smearing of 0.15 eV. There the program solves a few k-points and interpolates to the rest, and the search's trials take a coarser mesh. The other methods are such single points on r²SCAN's deciding structures, on 24 k-points, scaled to their own volume of CoSi2: PBEsol (480 eV, lengths × 0.9993) and RPBE (480 eV, lengths × 1.0144). Lengths, charges and moments are r²SCAN's. A route is a chain of hops that carries S on without end, at least partly along the named direction, and its migration barrier is its highest point over that defect's lowest form. A guest and its vacancy or extra atom travel together, within about half the cell's width, so routes on which they part are left out. Of the host's atoms only Si was sent from site to site, so forms and routes with antisites weren't sought, though any that turned up count. They could raise or lower the barrier. Each migration barrier counts from the lowest state in its own cell, so where the interface binds the mover it can have a higher one than the crystal and still carry more.", "known_errors": "In random cases without a gap, a second search, twice as hard and on another potential, changed the easiest direction's value by 0.03 eV on average (2% of the mean value), and by over 0.1 eV in 4 of 32, and the other direction's by 0.02 eV on average (1% of the mean value), and by over 0.1 eV in 3 of 32. In tests, mostly of metals' grain boundaries, a new search in a cell of about twice the area changed the easiest direction's value by 0.15 eV on average (8% of the mean value), and by over 0.1 eV in 7 of 12, and the other direction's by 0.13 eV on average (6% of the mean value), and by over 0.1 eV in 3 of 11. One ordered boundary or interface at 0 K isn't a real one, which is more disordered and has many routes. ", "lab_check": "This sort missed its lab check, of activation energies along wires' interfaces. Differences between liners or caps were off by 0.39 eV, or 128% of their measured size. Real liners and caps are often amorphous, and ours are crystals.", "clean_interface": {"method": "r²SCAN", "surface_cells_of_wire_and_partner": [7, 12], "angle_between_their_shortest_lattice_vectors_deg": 10.9, "wire_strain_percent": 0, "partner_principal_strains_percent": [-2.2, -2.2], "wire_thickness_A": 15.5, "partner_thickness_A": 11.0, "wire_atoms_in_a_full_layer": 21, "wire_atoms_added_at_the_interface": 0, "wires_outer_layers": [{"atoms": 21, "spacing_from_the_partners_first_layer_A": 2.78}], "pairs_across_the_interface": {"Co-N": {"shortest_A": 3.96}, "Co-Ta": {"shortest_A": 2.75, "within_3.55_A": {"pairs_per_nm2": 21.0, "mean_A": 3.06}}, "Si-N": {"shortest_A": 3.57}, "Si-Ta": {"shortest_A": 2.42, "within_3.37_A": {"pairs_per_nm2": 25.7, "mean_A": 2.79}}}, "a_layer_of_the_wire": "It has 3 planes, over which its values are means. The outermost plane is 2.15 Å from the partner's first layer.", "work_of_separation_J_m2": 3.88, "work_of_parting_one_layer_within_the_wire_J_m2": 2.96, "found_by": "learned potentials' searches over translations and the number of the wire's formula units, with the lowest forms relaxed in r²SCAN. The orientation and termination were chosen, and the interface was kept sharp."}, "in_the_perfect_crystal": [{"defect": "S in place of Si, with one Si vacancy", "searched": {"PET-MAD": {"starts": 97, "forms": 7, "paths": 15}, "r²SCAN": {"forms": 2, "paths": 2}}, "forms": [{"form": "A", "S": {"neighbours_A": {"Co": [2.19, 2.19, 2.21, 2.21], "Si": [2.73, 2.73, 2.73, 2.73, 2.81]}, "next_atom_beyond_those_A": 3.69, "Voronoi_volume_A3": 13.9, "from_the_nearest_Si_site_A": 0.05, "Bader_charge_e": -0.68}, "emptiest_Si_site_before_it_was_emptied": {"neighbours_A": {"Co": [2.3, 2.3, 2.3, 2.3], "Si": [2.66, 2.66, 2.66, 2.66, 2.66, 2.66]}, "next_atom_beyond_those_A": 3.76, "Voronoi_volume_A3": 13.5}, "nearest_atom_to_that_site_now_A": 2.16, "S_to_that_A": 2.61, "over_the_lowest_form_eV": {"r²SCAN": 0.0}}], "main_hops": [{"hop": 1, "between_forms": ["A", "one that isn't listed"], "atoms_that_move_A": [["Si", 2.75]], "Si_at_the_top": {"neighbours_A": {"Co": [2.13, 2.15]}, "next_atom_beyond_those_A": 2.55, "Voronoi_volume_A3": 15.5, "Bader_charge_e": 0.75}, "top_over_the_lowest_form_eV": {"r²SCAN": 2.04}}, {"hop": 2, "between_forms": ["A", "A"], "atoms_that_move_A": [["S", 2.56]], "S_at_the_top": {"neighbours_A": {"Co": [2.11, 2.11]}, "next_atom_beyond_those_A": 2.46, "Voronoi_volume_A3": 15.0, "Bader_charge_e": -0.64}, "top_over_its_two_ends_eV": {"r²SCAN": [2.08, 2.08]}, "top_over_the_lowest_form_eV": {"r²SCAN": 2.08}}], "lowest_route_in_any_direction": {"hops_in_a_repeat": 6, "repeat_A": 3.76, "highest_hop": 2, "migration_barrier_eV": {"r²SCAN": 2.08, "PBEsol": 1.86, "RPBE": 1.73}}}], "at_the_interface": [{"defect": "S in place of Si, with one Si vacancy", "searched": {"PET-MAD": {"starts": 692, "forms": 525, "paths": 595}, "r²SCAN": {"forms": 100, "paths": 38, "further_tops_looked_at": 53}}, "forms": [{"form": "A", "S": {"height_A": -0.8, "neighbours_A": {"Co": [2.15, 2.2, 2.43], "Ta": [2.4, 2.58, 2.64]}, "next_atom_beyond_those_A": 2.75, "Voronoi_volume_A3": 13.6, "from_the_nearest_Si_site_A": 0.26, "Bader_charge_e": -1.01}, "emptiest_Si_site_before_it_was_emptied": {"height_A": -1.19, "neighbours_A": {"Co": [2.15, 2.26, 2.28], "Si": [2.39, 2.52, 2.67], "Ta": [2.42]}, "next_atom_beyond_those_A": 3.28, "Voronoi_volume_A3": 13.6}, "nearest_atom_to_that_site_now_A": 1.84, "S_to_that_A": 3.63, "over_the_lowest_form_eV": {"r²SCAN": 0.0}}, {"form": "B", "S": {"height_A": -0.79, "neighbours_A": {"Co": [2.15, 2.2, 2.48], "Ta": [2.39, 2.56, 2.68]}, "next_atom_beyond_those_A": 2.72, "Voronoi_volume_A3": 13.6, "from_the_nearest_Si_site_A": 0.32, "Bader_charge_e": -1.01}, "emptiest_Si_site_before_it_was_emptied": {"height_A": -1.19, "neighbours_A": {"Co": [2.15, 2.26, 2.28], "Si": [2.39, 2.52, 2.67], "Ta": [2.42]}, "next_atom_beyond_those_A": 3.28, "Voronoi_volume_A3": 13.6}, "nearest_atom_to_that_site_now_A": 1.85, "S_to_that_A": 4.17, "over_the_lowest_form_eV": {"r²SCAN": 0.02}}, {"form": "C", "S": {"height_A": -3.73, "neighbours_A": {"Co": [2.23, 2.26, 2.29, 2.48], "Si": [2.53, 2.72, 2.8]}, "next_atom_beyond_those_A": 2.9, "Voronoi_volume_A3": 15.2, "from_the_nearest_Si_site_A": 0.23, "Bader_charge_e": -0.68}, "emptiest_Si_site_before_it_was_emptied": {"height_A": -2.44, "neighbours_A": {"Co": [2.26, 2.34, 2.35, 2.38], "Si": [2.56, 2.56, 2.59, 2.63, 2.63, 2.64]}, "next_atom_beyond_those_A": 3.31, "Voronoi_volume_A3": 12.9}, "nearest_atom_to_that_site_now_A": 2.3, "S_to_that_A": 2.43, "over_the_lowest_form_eV": {"r²SCAN": 2.09}}, {"form": "D", "S": {"height_A": -2.49, "neighbours_A": {"Co": [2.21, 2.27, 2.27, 2.31], "Si": [2.73, 2.74, 2.77, 2.78, 2.82]}, "next_atom_beyond_those_A": 3.46, "Voronoi_volume_A3": 14.9, "from_the_nearest_Si_site_A": 0.29, "Bader_charge_e": -0.66, "moment_muB": 0.01}, "emptiest_Si_site_before_it_was_emptied": {"height_A": -3.92, "neighbours_A": {"Co": [2.29, 2.3, 2.32, 2.5], "Si": [2.54, 2.63, 2.63, 2.64, 2.73, 2.73]}, "next_atom_beyond_those_A": 3.52, "Voronoi_volume_A3": 13.6}, "nearest_atom_to_that_site_now_A": 2.14, "S_to_that_A": 2.36, "over_the_lowest_form_eV": {"r²SCAN": 2.55}}], "main_hops": [{"hop": 1, "between_forms": ["one that isn't listed", "one that isn't listed"], "atoms_that_move_A": [["Si", 2.5]], "Si_at_the_top": {"height_A": -2.92, "neighbours_A": {"Co": [2.14, 2.26], "Si": [2.41]}, "next_atom_beyond_those_A": 2.77, "Voronoi_volume_A3": 16.5, "Bader_charge_e": 0.47}, "top_over_the_lowest_form_eV": {"r²SCAN": 3.06}}, {"hop": 2, "between_forms": ["one that isn't listed", "one that isn't listed"], "atoms_that_move_A": [["Si", 2.88], ["Co", 1.0], ["Si", 0.99], ["Co", 0.82]], "Si_at_the_top": {"height_A": -1.28, "neighbours_A": {"Co": [2.12, 2.15]}, "next_atom_beyond_those_A": 2.45, "Voronoi_volume_A3": 15.4, "Bader_charge_e": 0.34}, "top_over_the_lowest_form_eV": {"r²SCAN": 3.08}}, {"hop": 3, "between_forms": ["one that isn't listed", "one that isn't listed"], "atoms_that_move_A": [["Si", 2.46]], "Si_at_the_top": {"height_A": -2.96, "neighbours_A": {"Co": [2.09, 2.15]}, "next_atom_beyond_those_A": 2.64, "Voronoi_volume_A3": 16.7, "Bader_charge_e": 0.69}, "top_over_the_lowest_form_eV": {"r²SCAN": 3.09}}, {"hop": 4, "between_forms": ["D", "C"], "atoms_that_move_A": [["S", 2.17]], "S_at_the_top": {"height_A": -3.15, "neighbours_A": {"Co": [2.2, 2.23, 2.36]}, "next_atom_beyond_those_A": 2.61, "Voronoi_volume_A3": 15.7, "Bader_charge_e": -0.66}, "top_over_its_two_ends_eV": {"r²SCAN": [0.65, 1.1]}, "top_over_the_lowest_form_eV": {"r²SCAN": 3.19}}], "lowest_route_along_[-101]": {"hops_in_a_repeat": 29, "repeat_A": {"[-101]": 9.4, "[1-21]": 3.25}, "highest_hop": 4, "migration_barrier_eV": {"r²SCAN": 3.19, "PBEsol": 2.94, "RPBE": 2.53}}, "lowest_route_along_[1-21]": {"hops_in_a_repeat": 29, "repeat_A": {"[-101]": 9.4, "[1-21]": 3.25}, "highest_hop": 4, "migration_barrier_eV": {"r²SCAN": 3.19, "PBEsol": 2.94, "RPBE": 2.53}}}], "result": {"in the perfect crystal": {"migration_barrier_eV": {"r²SCAN": 2.08, "PBEsol": 1.86, "RPBE": 1.73}}, "along [-101]": {"migration_barrier_eV": {"r²SCAN": 3.19, "PBEsol": 2.94, "RPBE": 2.53}}, "along [1-21]": {"migration_barrier_eV": {"r²SCAN": 3.19, "PBEsol": 2.94, "RPBE": 2.53}}, "segregation_energy_eV_negative_if_bound": {"r²SCAN": -1.89, "PBEsol": -1.93, "RPBE": -1.58}, "easiest_top_over_the_lowest_state_in_the_perfect_crystal_eV": {"r²SCAN": 1.3, "PBEsol": 1.01, "RPBE": 0.95}, "easiest_direction_less_the_perfect_crystal_eV": {"r²SCAN": 1.11, "PBEsol": 1.08, "RPBE": 0.8}, "agreement": "The methods agree on the sign. In r²SCAN, PBEsol and RPBE the migration barrier is higher along the interface. They span 0.31 eV, or 28% of the largest.", "with_the_segregation_energy_counted": {"about": "That difference plus the segregation energy is the change in the activation energy of the flux that this defect carries, while it's dilute and in equilibrium with the perfect crystal. A strongly bound one soon fills its sites, and then gains less. Another defect may carry more.", "easiest_direction_less_the_perfect_crystal_eV": {"r²SCAN": -0.78, "PBEsol": -0.85, "RPBE": -0.78}, "agreement": "The methods agree on the sign. In r²SCAN, PBEsol and RPBE that flux has a lower activation energy along the interface. They span 0.07 eV, or 8% of the largest."}, "log10_rates": {"about": "The common logarithm of (kT/h) exp(−E/kT), per second, with that migration barrier as E. The prefactor is assumed, and entropies and correlation are left out, so it may be off by a few powers of ten. It's for a defect that is already there.", "at_100_C": {"easiest direction": {"r²SCAN": -30.2, "PBEsol": -26.8, "RPBE": -21.3, "spread": 8.9}, "perfect crystal": {"r²SCAN": -15.2, "PBEsol": -12.2, "RPBE": -10.5, "spread": 4.7}}, "at_400_C": {"easiest direction": {"r²SCAN": -10.7, "PBEsol": -8.9, "RPBE": -5.8, "spread": 4.9}, "perfect crystal": {"r²SCAN": -2.4, "PBEsol": -0.8, "RPBE": 0.2, "spread": 2.6}}}}, "structures": {"of": "S in place of Si, with one Si vacancy, at the interface, relaxed in r²SCAN", "cell_A": [[9.3964, 3.255, 0.0], [-7.5171, 6.51, 0.0], [-0.1639, 0.9145, 26.5371]], "interface_at_z_A": 13.27, "symbols": "Co Co Co Co Co Co Co N N N N N N N N N N N N Ta Ta Ta Ta Ta Ta Ta Ta Ta Ta Ta Ta Si Si Si Si Si Si Si Si Si Si Si Si Si Si Co Co Co Co Co Co Co Co Co Co Co Co Co Co Co Co Co Co Co Co Co Co Co Co Co Co Co Co Ta Ta Ta Ta Ta Ta Ta Ta Ta Ta Ta Ta N N N N N N N N N N N N Ta Ta Ta Ta Ta Ta Ta Ta Ta Ta Ta Ta N N N N N N N N N N N N Ta Ta Ta Ta Ta Ta Ta Ta Ta Ta Ta Ta Si Si Si Si Si Si Si Si Si Si Si Si Si Si Si Si Si Si Si Si Si Si Si Si Si Si Si Si Si Si Si Si Si Si Si Si Si Si Si Si Si Si Si Si Si Si Si Si Si Si Si Si Si Si S", "lowest_form_A": [[-0.28, 9.35, 25.7], [5.3, 6.03, 25.63], [-5.94, 5.94, 25.7], [-0.35, 2.76, 25.63], [-2.2, 6.02, 25.65], [3.42, 2.76, 26.13], [1.46, 6.03, 25.7], [3.73, 4.38, 21.62], [-0.01, 7.63, 21.68], [0.94, 4.9, 21.61], [1.87, 2.2, 21.62], [-2.83, 8.19, 21.63], [-1.88, 5.46, 21.58], [-0.97, 2.74, 21.58], [-4.71, 6.03, 21.6], [5.61, 6.57, 21.57], [6.53, 3.84, 21.6], [1.85, 9.8, 21.67], [2.8, 7.1, 21.67], [5.26, 4.99, 23.02], [1.55, 8.18, 23.33], [2.44, 5.46, 23.11], [3.42, 2.76, 23.17], [-1.25, 8.77, 23.11], [-0.32, 5.97, 23.08], [0.57, 3.22, 23.02], [-3.07, 6.56, 23.03], [-2.21, 3.84, 23.08], [8.09, 4.4, 23.07], [-5.94, 7.06, 23.11], [4.4, 7.66, 23.07], [1.67, 10.32, 25.23], [-2.22, 3.85, 25.54], [-4.14, 7.26, 25.21], [1.7, 3.81, 25.21], [-0.37, 7.23, 25.24], [5.19, 3.73, 25.2], [3.33, 7.01, 25.23], [7.32, 3.99, 0.1], [-3.95, 4.06, 0.1], [1.69, 0.74, 0.13], [-0.13, 4.01, 0.1], [-2.02, 7.27, 0.14], [3.58, 4.04, 0.13], [1.71, 7.27, 0.1], [1.69, 7.25, 2.37], [7.32, 4.0, 2.36], [-3.94, 4.0, 2.36], [1.65, 0.72, 2.4], [-0.19, 3.99, 2.36], [-2.04, 7.23, 2.4], [3.57, 4.03, 2.4], [3.55, 6.14, 5.49], [1.65, 9.39, 5.48], [-2.1, 2.89, 5.47], [-3.98, 6.14, 5.48], [1.67, 2.89, 5.48], [-0.21, 6.13, 5.49], [5.43, 2.88, 5.48], [5.42, 5.01, 8.61], [3.53, 8.24, 8.55], [-0.28, 1.8, 8.54], [-2.12, 5.04, 8.6], [3.53, 1.79, 8.59], [1.64, 5.05, 8.62], [-0.26, 8.26, 8.6], [7.26, 3.78, 11.83], [-3.91, 3.83, 11.82], [-6.01, 7.11, 11.42], [-0.24, 4.0, 11.83], [-2.2, 7.13, 11.87], [3.48, 3.98, 11.8], [1.59, 7.18, 11.82], [5.33, 4.94, 14.12], [1.58, 8.12, 14.41], [2.45, 5.46, 14.33], [3.44, 2.79, 14.31], [-1.21, 8.7, 14.36], [-0.31, 6.04, 14.27], [0.55, 3.34, 14.41], [-3.08, 6.62, 14.42], [-2.19, 3.92, 14.35], [8.12, 4.39, 14.35], [-5.94, 7.13, 14.26], [4.41, 7.66, 14.33], [3.76, 4.39, 15.75], [0.01, 7.63, 15.84], [0.91, 4.94, 15.83], [1.88, 2.23, 15.79], [-2.8, 8.22, 15.83], [-1.87, 5.5, 15.84], [-0.98, 2.77, 15.83], [-4.7, 6.03, 15.8], [5.62, 6.57, 15.76], [6.57, 3.86, 15.77], [1.88, 9.82, 15.8], [2.82, 7.08, 15.82], [5.31, 4.94, 17.21], [1.56, 8.19, 17.29], [2.5, 5.47, 17.26], [3.44, 2.77, 17.25], [-1.26, 8.74, 17.26], [-0.32, 6.02, 17.27], [0.62, 3.3, 17.26], [-3.14, 6.57, 17.27], [-2.21, 3.85, 17.25], [8.13, 4.39, 17.26], [-5.96, 7.11, 17.25], [4.37, 7.65, 17.25], [3.75, 4.39, 18.7], [-0.01, 7.65, 18.73], [0.93, 4.93, 18.71], [1.87, 2.21, 18.71], [-2.83, 8.2, 18.72], [-1.89, 5.47, 18.71], [-0.96, 2.76, 18.71], [-4.72, 6.02, 18.71], [5.62, 6.56, 18.69], [6.56, 3.85, 18.7], [1.87, 9.81, 18.72], [2.81, 7.1, 18.73], [5.3, 4.93, 20.14], [1.55, 8.18, 20.23], [2.49, 5.47, 20.18], [3.43, 2.76, 20.18], [-1.27, 8.72, 20.18], [-0.32, 6.01, 20.18], [0.62, 3.3, 20.16], [-3.14, 6.56, 20.16], [-2.21, 3.84, 20.15], [8.12, 4.38, 20.17], [-5.97, 7.1, 20.18], [4.36, 7.65, 20.17], [-5.83, 5.08, 1.6], [-0.2, 1.82, 1.58], [-2.06, 5.09, 1.59], [3.56, 1.82, 1.8], [1.68, 5.09, 1.6], [-0.18, 8.35, 1.6], [5.44, 5.1, 1.59], [1.66, 9.41, 3.19], [-2.08, 2.91, 3.17], [-3.95, 6.16, 3.18], [1.68, 2.91, 3.19], [-0.17, 6.14, 3.19], [5.45, 2.91, 3.18], [3.57, 6.19, 3.18], [-3.98, 3.98, 4.69], [-5.86, 7.23, 4.71], [-0.21, 3.97, 4.69], [-2.09, 7.22, 4.72], [3.55, 3.97, 4.71], [1.67, 7.22, 4.7], [7.3, 3.98, 4.69], [3.53, 8.31, 6.24], [-0.22, 1.8, 6.23], [-2.1, 5.05, 6.27], [3.54, 1.8, 6.26], [1.66, 5.05, 6.28], [-0.22, 8.3, 6.27], [5.42, 5.05, 6.27], [-2.14, 2.89, 7.77], [-3.99, 6.12, 7.78], [1.64, 2.89, 7.79], [-0.24, 6.11, 7.79], [5.41, 2.86, 7.78], [3.54, 6.08, 7.79], [1.63, 9.36, 7.78], [-3.96, 3.93, 9.37], [-5.9, 7.19, 9.19], [-0.24, 3.99, 9.38], [-2.14, 7.19, 9.4], [3.5, 3.95, 9.39], [1.62, 7.2, 9.4], [7.29, 3.89, 9.38], [-0.24, 1.89, 10.74], [-2.08, 5.05, 10.9], [3.46, 1.71, 10.83], [1.57, 5.07, 10.91], [-0.33, 8.12, 10.88], [5.42, 4.97, 10.86], [3.54, 8.18, 10.77], [-2.04, 2.68, 12.2], [-4.22, 6.05, 12.27], [1.66, 2.7, 12.26], [5.26, 2.83, 12.18], [3.57, 6.16, 12.19], [1.7, 9.52, 12.47]], "top_of_the_easiest_route_A": [[-0.28, 9.35, 25.7], [5.3, 6.03, 25.63], [-5.94, 5.94, 25.7], [-0.35, 2.76, 25.63], [-2.2, 6.02, 25.65], [3.42, 2.76, 26.13], [1.46, 6.03, 25.7], [3.73, 4.38, 21.62], [-0.01, 7.63, 21.68], [0.94, 4.9, 21.61], [1.87, 2.2, 21.62], [-2.83, 8.19, 21.63], [-1.88, 5.46, 21.58], [-0.97, 2.74, 21.58], [-4.71, 6.03, 21.6], [5.61, 6.57, 21.57], [6.53, 3.84, 21.6], [1.85, 9.8, 21.67], [2.8, 7.1, 21.67], [5.26, 4.99, 23.02], [1.55, 8.18, 23.33], [2.44, 5.46, 23.11], [3.42, 2.76, 23.17], [-1.25, 8.77, 23.11], [-0.32, 5.97, 23.08], [0.57, 3.22, 23.02], [-3.07, 6.56, 23.03], [-2.21, 3.84, 23.08], [8.09, 4.4, 23.07], [-5.94, 7.06, 23.11], [4.4, 7.66, 23.07], [1.67, 10.32, 25.23], [-2.22, 3.85, 25.54], [-4.14, 7.26, 25.21], [1.7, 3.81, 25.21], [-0.37, 7.23, 25.24], [5.19, 3.73, 25.2], [3.33, 7.01, 25.23], [7.32, 3.99, 0.1], [-3.95, 4.06, 0.1], [1.69, 0.74, 0.13], [-0.13, 4.01, 0.1], [-2.02, 7.27, 0.14], [3.58, 4.04, 0.13], [1.71, 7.27, 0.1], [1.75, 7.28, 2.36], [7.39, 4.04, 2.34], [-3.88, 4.05, 2.34], [1.73, 0.76, 2.38], [-0.12, 4.03, 2.35], [-1.96, 7.27, 2.4], [3.64, 4.07, 2.38], [3.7, 6.22, 5.44], [1.8, 9.48, 5.43], [-1.95, 2.99, 5.41], [-3.79, 6.22, 5.5], [1.84, 2.98, 5.46], [-0.08, 6.19, 5.52], [5.6, 2.98, 5.47], [5.66, 5.21, 8.54], [3.76, 8.44, 8.43], [0.04, 2.0, 8.41], [-1.96, 4.98, 8.81], [3.84, 1.95, 8.58], [1.88, 5.19, 8.56], [-0.02, 8.35, 8.54], [7.53, 4.34, 11.28], [-3.48, 4.19, 12.14], [-5.67, 7.42, 11.3], [0.22, 4.42, 11.91], [-1.9, 7.48, 11.98], [3.72, 4.15, 11.86], [2.11, 7.52, 11.67], [5.26, 4.92, 14.21], [1.51, 8.16, 14.33], [2.4, 5.46, 14.19], [3.44, 2.75, 14.31], [-1.27, 8.66, 14.42], [-0.42, 5.96, 14.46], [0.52, 3.29, 14.4], [-3.12, 6.52, 14.45], [-2.28, 3.86, 14.47], [8.06, 4.35, 14.31], [-5.96, 7.14, 14.26], [4.32, 7.69, 14.32], [3.71, 4.38, 15.73], [-0.03, 7.61, 15.86], [0.89, 4.9, 15.84], [1.85, 2.21, 15.79], [-2.84, 8.18, 15.87], [-1.94, 5.45, 15.93], [-1.0, 2.73, 15.84], [-4.75, 6.02, 15.82], [5.56, 6.56, 15.82], [6.51, 3.83, 15.79], [1.84, 9.8, 15.78], [2.76, 7.07, 15.78], [5.27, 4.92, 17.23], [1.53, 8.17, 17.27], [2.47, 5.46, 17.23], [3.4, 2.75, 17.25], [-1.29, 8.72, 17.29], [-0.34, 6.0, 17.31], [0.59, 3.28, 17.27], [-3.18, 6.55, 17.3], [-2.24, 3.82, 17.3], [8.1, 4.37, 17.25], [-6.0, 7.09, 17.25], [4.33, 7.63, 17.25], [3.72, 4.38, 18.7], [-0.02, 7.64, 18.74], [0.92, 4.92, 18.72], [1.85, 2.2, 18.72], [-2.86, 8.19, 18.73], [-1.91, 5.46, 18.74], [-0.98, 2.74, 18.72], [-4.74, 6.01, 18.72], [5.59, 6.55, 18.71], [6.54, 3.84, 18.71], [1.84, 9.8, 18.72], [2.78, 7.09, 18.72], [5.29, 4.92, 20.15], [1.54, 8.18, 20.23], [2.48, 5.47, 20.18], [3.42, 2.76, 20.18], [-1.28, 8.72, 20.19], [-0.33, 6.01, 20.19], [0.6, 3.29, 20.16], [-3.16, 6.56, 20.17], [-2.22, 3.84, 20.16], [8.11, 4.37, 20.17], [-5.98, 7.09, 20.18], [4.35, 7.64, 20.17], [-5.78, 5.11, 1.59], [-0.13, 1.86, 1.58], [-2.0, 5.12, 1.58], [3.66, 1.86, 1.8], [1.74, 5.12, 1.59], [-0.13, 8.38, 1.59], [5.5, 5.13, 1.57], [1.74, 9.45, 3.15], [-2.0, 2.96, 3.13], [-3.86, 6.2, 3.18], [1.76, 2.96, 3.16], [-0.09, 6.18, 3.2], [5.54, 2.96, 3.17], [3.64, 6.24, 3.15], [-3.83, 4.06, 4.65], [-5.69, 7.3, 4.69], [-0.06, 4.05, 4.66], [-1.93, 7.31, 4.71], [3.71, 4.05, 4.69], [1.78, 7.29, 4.68], [7.44, 4.06, 4.65], [3.7, 8.39, 6.15], [-0.05, 1.89, 6.13], [-1.94, 5.12, 6.33], [3.73, 1.89, 6.25], [1.84, 5.15, 6.25], [-0.05, 8.38, 6.22], [5.58, 5.15, 6.23], [-1.84, 2.97, 7.64], [-3.72, 6.25, 7.82], [1.97, 3.05, 7.76], [-0.08, 6.18, 7.82], [5.65, 3.05, 7.75], [3.74, 6.26, 7.75], [1.88, 9.5, 7.71], [-5.62, 7.36, 9.09], [0.08, 4.16, 9.4], [-1.88, 7.29, 9.41], [3.8, 4.15, 9.4], [1.93, 7.38, 9.29], [7.59, 4.06, 9.07], [0.09, 2.06, 10.64], [-1.73, 5.36, 11.1], [3.83, 2.04, 10.84], [2.01, 5.31, 10.82], [0.01, 8.6, 10.78], [3.88, 8.48, 10.66], [-1.42, 2.96, 12.35], [-4.01, 6.38, 12.19], [1.88, 2.93, 12.22], [0.24, 6.67, 12.23], [5.73, 3.27, 12.17], [3.99, 6.31, 12.11], [1.85, 9.76, 12.18], [6.33, 6.6, 10.12]]}, "run_times": ["search for forms and paths on the learned potential PET-MAD, 2 runs (188 atoms): 96 to 11,019 s each on 16 vCPUs (AMD EPYC 9755, Intel Xeon).", "r²SCAN relaxations of forms, paths and saddles in the DFT code, 39 runs (188 atoms): 14 to 347 s each on one H100.", "force constants on the learned potential PET-MAD, from which DFT's optimiser starts, 30 runs (188 atoms): 68 to 825 s each on 8 vCPUs (AMD EPYC, AMD EPYC 9755, Intel Xeon).", "search for forms and paths on the learned potential PET-MAD, 25 runs (95 to 188 atoms): 4 to 2,770 s each on 8 vCPUs (AMD EPYC, AMD EPYC 9755, Intel Xeon).", "r²SCAN single point, with a search for lower electronic states, in the DFT code, 8 runs (188 atoms): 74 to 99 s each on one H100.", "PBEsol stresses of the perfect crystal, for its lattice, in the DFT code (3 atoms): 6 s on 16 vCPUs (AMD EPYC).", "PBEsol single point, with a search for lower electronic states, in the DFT code, 3 runs (188 atoms): 32 to 46 s each on one H100.", "RPBE stresses of the perfect crystal, for its lattice, in the DFT code (3 atoms): 6 s on 16 vCPUs (AMD EPYC).", "RPBE single point, with a search for lower electronic states, in the DFT code, 3 runs (188 atoms): 35 to 40 s each on one H100.", "r²SCAN single point, with a search for lower electronic states, in the DFT code (189 atoms): 73 s on one H200.", "PBEsol single point, with a search for lower electronic states, in the DFT code (189 atoms): 31 s on one H200.", "RPBE single point, with a search for lower electronic states, in the DFT code (189 atoms): 32 s on one H200.", "r²SCAN relaxations of forms, paths and saddles in the DFT code, 4 runs (95 atoms): 262 to 724 s each on 8 vCPUs (AMD EPYC, Intel Xeon).", "r²SCAN single point, with a search for lower electronic states, in the DFT code, 4 runs (95 to 96 atoms): 340 to 771 s each on 8 vCPUs (AMD EPYC, AMD EPYC 9755, Intel Xeon).", "PBEsol single point, with a search for lower electronic states, in the DFT code, 4 runs (95 to 96 atoms): 219 to 331 s each on 8 vCPUs (AMD EPYC, AMD EPYC 9755).", "RPBE single point, with a search for lower electronic states, in the DFT code, 4 runs (95 to 96 atoms): 174 to 347 s each on 8 vCPUs (AMD EPYC, AMD EPYC 9755)."]}